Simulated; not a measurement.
{"formula": "FrSnSb", "space_group": "P6_3mc", "property": "band gap", "method": {"name": "HSE06, without phonons or spin–orbit coupling, but for the values that name the coupling", "program": "dft", "known_error": "In our tests on 27 semiconductors to which it gave under 1 eV, HSE06 missed the measured gap by 0.2 eV on average."}, "notes": ["HSE06's band edges were sought on its k-mesh, at points where the ground state's bands lie at or near their edges, and where its own levels pointed to a narrower gap. So a place that symmetry doesn't fix is usually taken from those bands, and is only rough.", "The change that spin–orbit coupling makes to the gap is from HSE06 made self-consistent with it.", "The gap with the coupling is the one to compare with measurement.", "In our tests on 16 gaps under 4 eV, HSE06 with the coupling was 0.2 eV narrower than measured on average, and it can be 1 eV narrower in an ionic crystal.", "Coordinates of k are in the reciprocal axes of the conventional cell.", "The remaining notes are on the crystal's structure and ground state.", "Nearly all the compounds of Fr from which the hull is built are copies of like elements' compounds, so a missing competing phase is likelier than usual.", "The ground state's two gaps alone don't show whether spin–orbit coupling has inverted the bands."], "caution": "Some of these results are doubtful; see the notes after them.", "structure": {"cell": {"a": 4.473, "c": 14.483}, "sites": [["Fr", "2b", "1/3", "2/3", 0], ["Sn", "2a", 0, 0, 0.2091], ["Sb", "2b", "1/3", "2/3", 0.3042]], "relaxed_in": "r²SCAN+rVV10", "starting_structure": "a guess, made by putting other elements into another crystal's structure, with its cell estimated from like compounds, by learned potentials and a fit to DFT's volumes"}, "values": {"band_gap_eV": 0.42, "gap_type": "indirect", "valence_top_at": "near k = (0.04, 0.03, 0)", "conduction_bottom_at": "Γ", "least_direct_gap_eV": 0.51, "least_direct_gap_at": "Γ", "band_gap_with_spin_orbit_eV": 0.25, "least_direct_gap_with_spin_orbit_eV": 0.28}, "ground_state": {"method": "r²SCAN+rVV10", "program": "dft", "energy_above_hull_meV_per_atom": 0, "band_gap_eV": 0.34, "band_gap_with_spin_orbit_eV": 0.18, "magnetic_order": "none"}, "notes_on_the_results": {"notes": ["At their nearest, the two edges' k-points lie 0.09 Å⁻¹ apart.", "In so narrow a gap the coupling may have inverted the bands, which this calculation doesn't check."]}, "run_times": {"this_property": ["HSE06 single point with band energies, 2 runs (6 atoms): 24 s (72 k-points, bands at 4 k-points) and 35 s (50 k-points, bands at 6 k-points) on 16 vCPUs (Intel Xeon).", "HSE06+SOC single point with band energies, 4 runs (6 atoms, 50 k-points): from 46 min (bands at 3 k-points) to 92 min (bands at 14 k-points) on 32 vCPUs (Intel Xeon), summing to 4.8 h.", "Together these used 155 vCPU-hours."]}}